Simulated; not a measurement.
{"reaction": "Ti(CH3)Cl3 + AlI3 → Ti(CH3)Cl2I + AlClI2", "what": "Exchange of ligands in the gas: Cl on Ti changes places with I on the Al of AlI3.", "about": "One reaction of two uncharged molecules in the gas. The first is a precursor for atomic layer or chemical vapour deposition, a fragment of one or the product of its earlier exchanges, and the other a co-reactant, etchant, by-product or radical that it may meet. Such reactions run where doses overlap, and are only analogues of those on a surface. The reaction was listed by rule, so the same pair may react faster in another way, and its molecules may never have been made. Each is taken as a monomer, though some, such as BH3 and many of Al's, dimerise. Formulas show which atoms are joined, and no multiple bonds.", "method": {"program": "PySCF 2.15.1, in Gaussian basis sets with density fitting. Elements beyond Kr have scalar-relativistic core potentials, and lighter ones no relativity.", "search": "The learned potential OrbMol-v2 searched each molecule's shapes, conformers and spins. It sought the path from random guesses with the bonds half made, and by drawing the free molecules together, and followed each saddle down on both sides. Isomers of one complex are taken to interconvert freely.", "structures": "The lowest few forms of each molecule and the lowest path's saddles were relaxed in ωB97X-D3(BJ), in def2-TZVP with def2-SVP on C and H. So were that path's intermediates, and the reactants' complex and the deepest one where the potential binds them by over 34 kJ/mol, in one whole spin. That functional also gave the harmonic vibrations (by finite differences), the dipoles, the Mayer bond orders and the Hirshfeld charges, whose free atoms are spherical, spin-restricted Hartree–Fock ones.", "energies": "Single points on those structures in def2-TZVPD, with no counterpoise correction. ωB97M-V is the main method, and each molecule has the spin that is lowest in it. Open shells are unrestricted, and so is a singlet saddle, pair's complex or molecule with a partly filled d shell, where ωB97X-D3(BJ) finds that lower. Those states were tested for stability only in that functional, from which the others start. The d⁰ molecules of Cr, Ru and Os were tested too, unless a doubt says otherwise, but are taken as open shells only where all four functionals prefer that by 8 kJ/mol or more, since exact exchange favours it. Other singlet molecules are restricted and untested. r²SCAN has no exact exchange, and usually puts barriers too low. Spin–orbit coupling is left out, but for the levels of free O, OH and halogen atoms, which are from separate first-order PBE0 runs in our DFT code.", "CCSD(T)": "On restricted Hartree–Fock orbitals with a frozen core, in def2-TZVPP, plus MP2's change on going to def2-QZVPP. It isn't extrapolated to a complete basis. Transition metals' outer s and p shells, and the d shells of Ga to Br and In to I, are correlated in these valence bases with no counterpoise correction, which overbinds their saddles and complexes (by up to 26 kJ/mol, or 39%, in a few tests in MP2).", "thermal_terms": "Ideal gases at 1 bar, of rigid rotors with unscaled harmonic vibrations, each in one conformer. The entropy of modes under about 100 cm⁻¹ is damped by Grimme's formula. All the methods share these terms.", "rates": "Transition-state theory from the free reactants over each saddle, with Eckart's tunnelling. That is in series with their meeting, as hard spheres 5 Å across, and with the products' parting, by detailed balance with such a meeting (or for a single product, with its falling apart at kT/h). They're forward rates, in the limit of high pressure, with any complex in a steady state. An error of 10 kJ/mol changes one eightfold at 300 °C. The shared entropies' error can be tenfold too, and isn't in the spread."}, "known_errors": ["Against measurements on small molecules, ωB97M-V missed three of our five marks. Its reaction enthalpies are off by 7 kJ/mol on average (8%) in 27 cases with no transition metal, which passed, and by 20 (24%) in 14 with one, which missed. Its 16 rates of abstraction are off threefold on average, which passed. Its 12 other rates are off twentyfold, and their changes between like cases by 106%, which missed. The worst are its only two of transition metals: Ti(NMe2)4 with NH3 is ten million times too slow, for no known reason, and Fe(CO)4 with H2, which changes spin, 20,000 times too fast. Its 20 activation energies are off by 7 kJ/mol (42%), which missed. In that order CCSD(T), which lacks that Ti case, is off by 6%, 16%, elevenfold, eightfold and 21%. Four more cases have no calculated rate. Nearly all the rates are of silanes and germanes, and none is of Mo, W, Ru, Rh or Ir, nor of an exchange between centres, a silylation, an addition to an oxo or a transfer of O.", "In 47 random cases with a rate, most of them small, a separate search from other random starts gave one over ten times higher in 1 (2%), by 300,000 times, and over ten times lower in 2.", "DFT refines only the potential's lowest saddle for a stage, unless that fails. "], "molecules": {"Ti(CH3)Cl3": {"spin": "singlet", "reacting_bonds": ["Ti–Cl 2.17 Å, order 1.15"], "dipole_D": 1.74, "symmetry_number": 3}, "AlI3": {"spin": "singlet", "reacting_bonds": ["Al–I 2.43 Å, order 1.29"], "charges_e": ["Al +0.35"], "dipole_D": 0.01, "symmetry_number": 6}, "Ti(CH3)Cl2I": {"spin": "singlet", "reacting_bonds": ["Ti–I 2.52 Å, order 1.22"], "dipole_D": 1.67, "symmetry_number": 1}, "AlClI2": {"spin": "singlet", "reacting_bonds": ["Al–Cl 2.07 Å, order 1.26"], "charges_e": ["Al +0.41"], "dipole_D": 0.55, "symmetry_number": 2}}, "reaction_enthalpy_at_298_K_kJ_mol": {"ωB97M-V": 5.3, "PW6B95-D3(BJ)": 3.6, "PBE0-D3(BJ)": 5.4, "r²SCAN-D4": 2.2, "CCSD(T)": -0.4, "range": "5.8 kJ/mol, of values near zero", "signs": "too near zero to tell"}, "of_which_zero_point_kJ_mol": -0.1, "reaction_entropy_at_298_K_J_mol_K": 19.1, "ωB97M-V_reaction_free_energy_at_1_bar_kJ_mol": {"100 °C": -1.8, "200 °C": -3.8, "300 °C": -5.7, "400 °C": -7.7}, "paths": [{"whole_spin": "singlet", "tries": 64, "path": "The lowest found. A lower one may exist.", "stages": [{"no_barrier": "On the potential the free reactants can fall together into an intermediate with both the old and the new bonds with no barrier. ωB97X-D3(BJ) single points at 21 places on that approach, from +1 to -97 kJ/mol over those molecules in their lowest spins, show none over 4 kJ/mol, though one between two of them wouldn't show, and that functional and basis tend to bind more than ωB97M-V does."}, {"no_barrier": "On the potential the free products can fall together into an intermediate with both the old and the new bonds with no barrier. ωB97X-D3(BJ) single points at 21 places on that approach, from +1 to -104 kJ/mol over those molecules in their lowest spins, show none over 4 kJ/mol, though one between two of them wouldn't show, and that functional and basis tend to bind more than ωB97M-V does."}], "lowest_complexes_found": [{"what": "an intermediate with both the old and the new bonds", "enthalpy_over_the_free_reactants_at_298_K_kJ_mol": {"ωB97M-V": -57.6, "PW6B95-D3(BJ)": -66.2, "PBE0-D3(BJ)": -62.9, "r²SCAN-D4": -49.5, "range": "16.7 kJ/mol, 28% of their mean size", "signs": "agree"}, "entropy_at_298_K_J_mol_K": -171.3, "parting": ["Ti–Cl 2.52 Å, order 0.54", "Al–I 2.58 Å, order 0.72"], "forming": ["Ti–I 2.75 Å, order 0.72", "Al–Cl 2.21 Å, order 0.78"], "charge_on_the_first_reactants_atoms_e": 0.01}, {"what": "the products' complex", "enthalpy_over_the_free_reactants_at_298_K_kJ_mol": {"ωB97M-V": -59.3, "PW6B95-D3(BJ)": -68.5, "PBE0-D3(BJ)": -64.0, "r²SCAN-D4": -56.8, "range": "11.7 kJ/mol, 19% of their mean size", "signs": "agree"}, "entropy_at_298_K_J_mol_K": -172.5, "parting": ["Ti–Cl 2.50 Å, order 0.57", "Al–I 4.60 Å, order 0.00"], "forming": ["Ti–I 2.49 Å, order 1.35", "Al–Cl 2.22 Å, order 0.74"], "other_bonds_between_the_two": ["Cl–Al 2.23 Å, order 0.73"], "charge_on_the_first_reactants_atoms_e": 0.05}]}], "rates": {"no_saddle": "The methods enter only by the reaction's free energy, so their agreement says nothing of the rate's error.", "°C": [100, 200, 300, 400], "log10_rate_constant_cm3_per_molecule_and_s": {"ωB97M-V": [-9.9, -9.8, -9.7, -9.7], "PW6B95-D3(BJ)": [-9.8, -9.7, -9.7, -9.6], "PBE0-D3(BJ)": [-9.9, -9.8, -9.7, -9.7], "r²SCAN-D4": [-9.8, -9.7, -9.7, -9.6], "CCSD(T)": [-9.7, -9.7, -9.6, -9.6], "range": [0.2, 0.1, 0.1, 0.1]}, "ωB97M-V_log10_chance_per_collision": [-0.2, -0.2, -0.1, -0.1], "ωB97M-V_limited_at_300_°C_by": "the reactants' meeting, so this is only a ceiling, and the need to line up can make the real rate far lower"}, "run_times": ["search over shapes, conformers and spins, with the learned potential OrbMol-v2, 4 runs (4 to 8 atoms): 13 to 46 s each on 4 vCPUs (AMD EPYC, Intel Xeon).", "ωB97X-D3(BJ) relaxations and vibrations, and single points in four functionals, in PySCF, 4 runs (4 to 8 atoms): 91 to 263 s each on 8 vCPUs (AMD EPYC).", "search for a reaction's path, with the learned potential OrbMol-v2 (12 atoms): 268 s on 16 vCPUs (AMD EPYC).", "ωB97X-D3(BJ) single points along a path, in PySCF, 2 runs (12 atoms): 706 to 778 s each on 16 vCPUs (AMD EPYC).", "ωB97X-D3(BJ) relaxation of a complex, its vibrations, and single points in four functionals, in PySCF, 3 runs (12 atoms): 1,311 to 2,045 s each on 16 vCPUs (AMD EPYC).", "CCSD(T) in a triple-zeta basis, and MP2 in that and a quadruple-zeta one, in PySCF, 3 runs (4 to 8 atoms): 207 to 796 s each on 8 vCPUs (AMD EPYC).", "CCSD(T) in a triple-zeta basis, and MP2 in that and a quadruple-zeta one, in PySCF (8 atoms): 860 s on 16 vCPUs (AMD EPYC)."]}